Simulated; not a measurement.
{"material": "P-3m1 Ag₂F(01-11) on P-3m1 CaMg₂Sb₂(0001)", "family": "metals on semiconductors and insulators", "design": {"substrate": "CaMg2Sb2", "film": "Ag2F", "fit": 1}, "method": "One abrupt interface between two stoichiometric slabs in vacuum, at 0 K, with the film strained to the substrate. Indices are on the axes of each space group's standard setting. Each crystal was relaxed beforehand in r²SCAN+rVV10 in VASP. The learned potential PET-MAD ranked its faces and endings, and with D3 chose the arrangement, and but for magnetic metals and some other magnets set the film's thinning and inner displacements and each slab's far face, which DFT holds as they are. r²SCAN+rVV10 in our DFT code (PAW, 480 eV, dipole correction) relaxed up to 6 Å on each side of the interface, and the same atoms of each slab alone, for up to three pairs of endings. The values are those of the pair with the highest work of separation less the cost of its two cuts, which is the potential's less what the bare slabs gain in DFT. Band edges are those of the unstrained bulk crystals in HSE06, plus any spin–orbit shift from r²SCAN in VASP, lined up by the atoms' potentials in each slab's middle, and followed to the interface along any field there.", "check_against_measurements": {"summary": "The barriers were compared with published measurements on 249 pairs, whatever face was measured and with a pair's two barriers related by its measured gap, and were 0.45 eV off for electrons and 0.53 for holes (root mean square), with the largest misses on wide gaps. Their differences between two substrates under one metal beat predicting none, though for electrons only narrowly without the gaps of over 5 eV, but those between two metals on one substrate didn't: they were 0.44 eV off against 0.38, though 70% of those measured at 0.2 eV or more had the right sign. The works were compared with those of 62 pairs, mostly from liquid drops on ceramics or glass and then raised by 28% (the median by which the solid metals' calculated surface energies exceed their liquids' measured surface tensions), and were 0.76 J/m² too high on average, most of all on nitrides, SiC and diamond, and their differences were worse than predicting none (1.04 against 0.54 J/m²). The dipole is unchecked. Where two metals' barriers were calculated to differ by 0.65 eV or more, the measured difference was typically a third of that, so a ranking of metals is the calculation's, and may not hold in real contacts. The 25 electron barriers that were calculated at 0.6 eV or less, with 1.5 eV or more for holes, were 0.5 eV too low on average. About a fifth of the library was added after this comparison: most of its magnets, ordered alloys and semimetals, every crystal of over 24 atoms, and those with Pr, Nd or a noble gas. Eleven electron barriers with those metals, seven of them Cr's, were then 0.77 eV off, or 0.43 without Cr on BN, which was 2.2 eV too low. Three more were stopped unfinished.", "properties": {"electron barrier": {"bar": "missed, with an error in a change of substrate of 0.63 eV, against a bar of 0.40 and 1.31 for predicting no change", "least_change_taken_as_resolved": "0.65 eV"}, "hole barrier": {"bar": "missed, with an error in a change of substrate of 0.80 eV, against a bar of 0.40 and 1.71 for predicting no change", "least_change_taken_as_resolved": "0.8 eV"}}, "failed": {"a barrier's change between two metals on one substrate": "an error of 0.44 eV, against a bar of 0.40 and 0.38 for predicting no change", "work of separation": "an error in a change of 1.04 J/m², against a bar of 0.45 and 0.54 for predicting no change"}}, "known_limit": "Against measurements of liquid metals on crystals with a gap, this method's works of separation did worse than predicting no change. They are those of ideal, clean faces, and can be many times the measured ones, above all on diamond, SiC and nitrides.", "warnings": ["Nothing tests how far the two crystals would react in time, or whether this interface could be grown. Other faces, endings or oxygen contents can give very different values."], "substrate": {"formula": "CaMg2Sb2", "space_group": "P-3m1", "lattice_lengths_A": [4.652, 4.652, 7.538], "face": "(0001)", "cells_in_the_ending": 1, "outer_planes_before_relaxing": "Mg, Sb at 0.9 Å, Ca at 2.8 Å", "on_the_relaxed_bare_face": "each element's outermost atom lies at a depth of 0.0 Å for Mg, 0.6 Å for Sb and 2.6 Å for Ca", "hse06_gap_eV": 1.17, "r2scan_rvv10_gap_without_spin_orbit_coupling_eV": 1.15, "spin_orbit_coupling_included": true, "bare_ionisation_energy_eV": 3.88, "bare_electron_affinity_eV": 2.7}, "film": {"formula": "Ag2F", "space_group": "P-3m1", "lattice_lengths_A": [2.97, 2.97, 5.714], "face": "(01-11)", "cells_in_the_ending": 1, "outer_planes_before_relaxing": "Ag₂F, Ag₂F at 2.4 Å", "on_the_relaxed_bare_face": "each element's outermost atom lies at a depth of 0.0 Å for F and 0.1 Å for Ag", "note": "The lattice lengths are the unstrained crystal's, and the bare levels the strained film's.", "bare_work_function_eV": 4.7}, "fit": "7 cells of Ag₂F(01-11) on 7 of CaMg₂Sb₂(0001), with [7-5-23] along [5-4-10], in 131.2 Å² and 210 atoms; the film is strained by +2.5% and −1.8% in the plane and +0.4% along its normal", "values": {"electron_barrier_eV": 1.08, "hole_barrier_eV": 0.09, "work_of_separation_J_per_m2": 1.43, "shortest_distance_across_A": 1.88, "interface_dipole_eV": 0.91}, "standard_errors": {}, "definitions": {"electron_barrier_eV": "The substrate's conduction edge less the Fermi level.", "hole_barrier_eV": "The Fermi level less the substrate's valence edge.", "work_of_separation_J_per_m2": "The energy to part the interface into two relaxed slabs, with the film still strained.", "shortest_distance_across_A": "The shortest distance between an atom of the substrate and one of the film.", "interface_dipole_eV": "How far joining raises the film's levels against the substrate's, from where a common vacuum level puts them."}, "search": ["the learned potential PET-MAD, with D3's dispersion, relaxed 32 placings, and has a work of separation of 1.51 J/m² for this one", "CaMg₂Sb₂ ends, before relaxing and in one cell of its face, in Mg, Sb at 0.9 Å, Ca at 2.8 Å", "Ag₂F ends, before relaxing and in one cell of its face, in Ag₂F, Ag₂F at 2.4 Å"], "other_endings": [], "bonding": "shortest distance across 1.88 Å (F–Mg, the film's atom first); contacts within 1.17 times their covalent radii and 0.7 Å of both atoms' shortest: F–Mg 5.3 per nm² at 1.88–1.97 Å, Ag–Mg 5.3 per nm² at 2.73–3.33 Å, Ag–Sb 5.3 per nm² at 2.84–3.14 Å", "structure": {"cell_A": [[-2.326, 12.086, 0.0], [-9.304, -8.057, 0.0], [0.0, 0.0, 46.08]], "symbols": "Mg Sb Ca Sb Mg Mg Sb Ca Sb Mg Mg Sb Ca Sb Mg Mg Sb Ca Sb Mg Mg Sb Ca Sb Mg Mg Sb Ca Sb Mg Mg Sb Ca Sb Mg Mg Sb Ca Sb Mg Mg Sb Ca Sb Mg Mg Sb Ca Sb Mg Mg Sb Ca Sb Mg Mg Sb Ca Sb Mg Mg Sb Ca Sb Mg Mg Sb Ca Sb Mg Mg Sb Ca Sb Mg Mg Sb Ca Sb Mg Mg Sb Ca Sb Mg Mg Sb Ca Sb Mg Mg Sb Ca Sb Mg Mg Sb Ca Sb Mg Mg Sb Ca Sb Mg Ag F Ag Ag F Ag Ag F Ag Ag F Ag Ag F Ag Ag F Ag Ag F Ag Ag F Ag Ag F Ag Ag F Ag Ag F Ag Ag F Ag Ag F Ag Ag F Ag Ag F Ag Ag F Ag Ag F Ag Ag F Ag Ag F Ag Ag F Ag Ag F Ag Ag F Ag Ag F Ag Ag F Ag Ag F Ag Ag F Ag Ag F Ag Ag F Ag Ag F Ag Ag F Ag Ag F Ag Ag F Ag Ag F Ag Ag F Ag Ag F Ag", "substrate_atoms": 105, "positions_from_the_learned_potential_A": [[-4.65, -2.68, 6.99], [-6.98, -1.34, 7.59], [-6.97, -4.03, 9.54], [-4.65, -2.69, 11.37], [-6.98, -1.34, 12.3], [-4.65, -2.69, 14.28], [-6.98, -1.34, 15.2], [-6.98, -4.03, 17.06], [-4.65, -2.69, 18.91], [-6.98, -1.34, 19.84], [-4.65, -2.69, 21.82], [-6.96, -1.34, 22.76], [-6.91, -4.02, 24.59], [-4.53, -2.74, 26.72], [-7.12, -1.66, 27.32], [-6.98, 1.35, 6.99], [-9.3, 2.69, 7.59], [-9.3, 0.0, 9.54], [-6.98, 1.34, 11.37], [-9.3, 2.69, 12.3], [-6.98, 1.34, 14.28], [-9.3, 2.69, 15.2], [-9.3, -0.0, 17.06], [-6.98, 1.34, 18.91], [-9.3, 2.69, 19.84], [-6.98, 1.34, 21.82], [-9.27, 2.69, 22.71], [-9.3, -0.0, 24.51], [-6.95, 1.22, 26.76], [-9.41, 2.63, 26.98], [-2.33, 1.35, 6.99], [-4.65, 2.69, 7.59], [-4.65, 0.0, 9.54], [-2.33, 1.34, 11.37], [-4.65, 2.69, 12.3], [-2.33, 1.34, 14.28], [-4.65, 2.69, 15.2], [-4.65, -0.0, 17.06], [-2.33, 1.34, 18.91], [-4.65, 2.69, 19.84], [-2.33, 1.34, 21.82], [-4.67, 2.66, 22.75], [-4.63, -0.09, 24.74], [-2.3, 1.41, 26.25], [-4.53, 2.76, 27.28], [-4.65, 5.38, 6.99], [-6.98, 6.72, 7.59], [-6.97, 4.03, 9.54], [-4.65, 5.37, 11.37], [-6.98, 6.71, 12.3], [-4.65, 5.37, 14.28], [-6.98, 6.71, 15.2], [-6.98, 4.03, 17.06], [-4.65, 5.37, 18.91], [-6.98, 6.71, 19.84], [-4.65, 5.37, 21.82], [-6.97, 6.71, 22.74], [-6.9, 4.03, 24.64], [-4.6, 5.49, 26.51], [-7.33, 6.54, 27.56], [-9.31, 5.38, 6.99], [-9.3, -5.37, 7.59], [-11.63, 4.03, 9.54], [-9.3, 5.37, 11.37], [-9.3, -5.37, 12.3], [-9.3, 5.37, 14.28], [-9.3, -5.37, 15.2], [0.0, 0.0, 17.06], [-9.3, 5.37, 18.91], [-9.3, -5.37, 19.84], [-9.3, 5.37, 21.82], [-9.29, -5.35, 22.68], [-0.06, 0.03, 24.43], [-9.37, 5.29, 26.19], [-9.31, -5.39, 27.07], [-9.31, -2.68, 6.99], [-2.33, 6.72, 7.59], [-2.32, 4.03, 9.54], [-9.3, -2.69, 11.37], [-2.33, 6.71, 12.3], [-9.3, -2.69, 14.28], [-2.33, 6.71, 15.2], [-2.33, 4.03, 17.06], [-9.3, -2.69, 18.91], [-2.33, 6.71, 19.84], [-9.3, -2.69, 21.82], [-2.34, 6.72, 22.69], [-2.4, 4.06, 24.52], [-9.41, -2.74, 26.19], [-2.14, 7.02, 27.23], [-2.33, 9.4, 6.99], [-2.33, -1.34, 7.59], [-4.65, 8.06, 9.54], [-2.33, 9.4, 11.37], [-2.33, -1.34, 12.3], [-2.33, 9.4, 14.28], [-2.33, -1.34, 15.2], [-4.65, 8.06, 17.06], [-2.33, 9.4, 18.91], [-2.33, -1.34, 19.84], [-2.33, 9.4, 21.82], [-2.36, -1.34, 22.71], [-4.71, 8.05, 24.63], [-2.36, 9.47, 25.97], [-2.06, -1.13, 27.53], [-9.72, 0.12, 38.9], [-9.29, 2.52, 39.09], [-6.87, 2.59, 38.82], [-10.05, 1.85, 36.58], [-7.66, 1.92, 36.52], [-7.18, 4.33, 36.49], [-8.34, 1.36, 34.24], [-7.88, 3.73, 34.19], [-5.42, 3.8, 34.13], [-8.64, 3.13, 31.8], [-6.25, 3.19, 31.42], [-9.35, 0.35, 31.86], [-7.1, 2.71, 29.23], [-4.49, 2.61, 29.17], [-9.99, 2.06, 29.62], [-2.41, 10.48, 38.9], [-8.96, -7.26, 39.09], [-8.86, 4.89, 38.82], [-0.42, 0.12, 36.58], [-9.65, 4.22, 36.52], [-6.85, -5.45, 36.49], [-10.33, 3.66, 34.24], [-7.55, -6.06, 34.19], [-7.41, 6.1, 34.13], [-8.24, -6.67, 31.93], [-8.17, 5.52, 31.6], [-2.1, 10.85, 31.88], [-9.18, 4.66, 29.14], [-6.85, 5.19, 28.91], [-0.19, 0.44, 29.58], [-2.08, 0.7, 38.9], [-1.65, 3.09, 39.09], [-8.53, -4.89, 38.82], [-2.41, 2.42, 36.58], [-9.32, -5.56, 36.52], [-8.84, -3.15, 36.49], [-0.7, 1.93, 34.24], [-9.54, -3.75, 34.19], [-7.08, -3.68, 34.13], [-1.02, 3.73, 31.71], [-7.76, -4.19, 31.7], [-1.79, 1.1, 31.8], [-8.49, -5.05, 29.64], [-6.25, -4.88, 28.93], [-1.98, 2.52, 29.17], [-7.72, -2.18, 38.9], [-7.3, 0.22, 39.09], [-4.88, 0.29, 38.82], [-8.06, -0.45, 36.58], [-5.66, -0.38, 36.52], [-5.19, 2.03, 36.49], [-6.35, -0.95, 34.24], [-5.88, 1.43, 34.19], [-3.42, 1.49, 34.13], [-6.62, 0.83, 31.87], [-4.19, 0.93, 31.68], [-7.43, -1.83, 31.72], [-5.2, 0.12, 29.46], [-2.91, -0.14, 28.99], [-7.95, 0.16, 29.46], [-4.07, 3.0, 38.9], [-3.65, 5.4, 39.09], [-1.22, 5.47, 38.82], [-4.41, 4.73, 36.58], [-2.01, 4.8, 36.52], [-1.53, 7.21, 36.49], [-2.69, 4.23, 34.24], [-2.23, 6.61, 34.19], [-9.07, -1.38, 34.13], [-2.93, 5.91, 31.82], [-9.85, -1.99, 31.34], [-3.76, 3.27, 31.69], [-10.21, -2.95, 29.0], [-7.79, -2.22, 29.04], [-3.77, 5.16, 29.23], [-6.06, 5.3, 38.9], [-5.64, 7.7, 39.09], [-3.21, 7.77, 38.82], [-6.4, 7.03, 36.58], [-4.0, 7.1, 36.52], [-3.53, 9.51, 36.49], [-4.69, 6.54, 34.24], [-4.22, 8.91, 34.19], [-1.76, 8.98, 34.13], [-4.92, 8.17, 32.08], [-2.43, 8.47, 31.86], [-5.7, 5.43, 31.84], [-3.21, 7.87, 29.74], [-10.42, -0.4, 28.75], [-5.78, 7.15, 29.69], [-5.73, -4.48, 38.9], [-5.31, -2.08, 39.09], [-2.88, -2.02, 38.82], [-6.07, -2.76, 36.58], [-3.67, -2.69, 36.52], [-3.19, -0.27, 36.49], [-4.35, -3.25, 34.24], [-3.89, -0.88, 34.19], [-1.43, -0.81, 34.13], [-4.71, -1.47, 31.95], [-2.14, -1.26, 31.86], [-5.35, -4.25, 31.82], [-2.98, -2.29, 29.93], [-3.2, 10.34, 28.96], [-5.51, -2.68, 29.47]], "relaxed_positions_A": [[-4.65, -2.68, 6.99], [-6.98, -1.34, 7.59], [-6.97, -4.03, 9.54], [-4.65, -2.69, 11.37], [-6.98, -1.34, 12.3], [-4.65, -2.69, 14.28], [-6.98, -1.34, 15.2], [-6.98, -4.03, 17.06], [-4.65, -2.69, 18.91], [-6.98, -1.34, 19.84], [-4.65, -2.69, 21.82], [-6.96, -1.34, 22.77], [-6.91, -4.03, 24.58], [-4.54, -2.71, 26.78], [-7.13, -1.65, 27.34], [-6.98, 1.35, 6.99], [-9.3, 2.69, 7.59], [-9.3, 0.0, 9.54], [-6.98, 1.34, 11.37], [-9.3, 2.69, 12.3], [-6.98, 1.34, 14.28], [-9.3, 2.69, 15.2], [-9.3, 0.0, 17.06], [-6.98, 1.34, 18.91], [-9.3, 2.69, 19.84], [-6.98, 1.34, 21.82], [-9.27, 2.69, 22.74], [-9.3, -0.0, 24.52], [-6.91, 1.2, 26.75], [-9.31, 2.64, 26.98], [-2.33, 1.35, 6.99], [-4.65, 2.69, 7.59], [-4.65, 0.0, 9.54], [-2.33, 1.34, 11.37], [-4.65, 2.69, 12.3], [-2.33, 1.34, 14.28], [-4.65, 2.69, 15.2], [-4.65, 0.0, 17.06], [-2.33, 1.34, 18.91], [-4.65, 2.69, 19.84], [-2.33, 1.34, 21.82], [-4.67, 2.66, 22.76], [-4.62, -0.08, 24.7], [-2.32, 1.44, 26.27], [-4.55, 2.74, 27.34], [-4.65, 5.38, 6.99], [-6.98, 6.72, 7.59], [-6.97, 4.03, 9.54], [-4.65, 5.37, 11.37], [-6.98, 6.71, 12.3], [-4.65, 5.37, 14.28], [-6.98, 6.71, 15.2], [-6.98, 4.03, 17.06], [-4.65, 5.37, 18.91], [-6.98, 6.71, 19.84], [-4.65, 5.37, 21.82], [-6.96, 6.71, 22.76], [-6.9, 4.06, 24.63], [-4.59, 5.47, 26.58], [-7.31, 6.52, 27.58], [-9.31, 5.38, 6.99], [-9.3, -5.37, 7.59], [-11.63, 4.03, 9.54], [-9.3, 5.37, 11.37], [-9.3, -5.37, 12.3], [-9.3, 5.37, 14.28], [-9.3, -5.37, 15.2], [0.0, 0.0, 17.06], [-9.3, 5.37, 18.91], [-9.3, -5.37, 19.84], [-9.3, 5.37, 21.82], [-9.29, -5.36, 22.7], [-0.07, 0.01, 24.47], [-9.39, 5.29, 26.23], [-9.33, -5.38, 27.09], [-9.31, -2.68, 6.99], [-2.33, 6.72, 7.59], [-2.32, 4.03, 9.54], [-9.3, -2.69, 11.37], [-2.33, 6.71, 12.3], [-9.3, -2.69, 14.28], [-2.33, 6.71, 15.2], [-2.33, 4.03, 17.06], [-9.3, -2.69, 18.91], [-2.33, 6.71, 19.84], [-9.3, -2.69, 21.82], [-2.34, 6.73, 22.71], [-2.39, 4.06, 24.51], [-9.37, -2.76, 26.16], [-2.11, 6.92, 27.22], [-2.33, 9.4, 6.99], [-2.33, -1.34, 7.59], [-4.65, 8.06, 9.54], [-2.33, 9.4, 11.37], [-2.33, -1.34, 12.3], [-2.33, 9.4, 14.28], [-2.33, -1.34, 15.2], [-4.65, 8.06, 17.06], [-2.33, 9.4, 18.91], [-2.33, -1.34, 19.84], [-2.33, 9.4, 21.82], [-2.36, -1.35, 22.73], [-4.68, 8.07, 24.68], [-2.32, 9.47, 26.18], [-2.15, -1.07, 27.55], [-9.75, 0.13, 38.88], [-9.32, 2.53, 39.07], [-6.9, 2.6, 38.81], [-10.08, 1.86, 36.57], [-7.68, 1.93, 36.5], [-7.21, 4.34, 36.47], [-8.37, 1.37, 34.23], [-7.9, 3.74, 34.17], [-5.44, 3.81, 34.12], [-8.68, 3.13, 31.74], [-6.25, 3.2, 31.47], [-9.36, 0.41, 31.83], [-7.16, 2.74, 29.22], [-4.55, 2.56, 29.22], [-10.08, 2.06, 29.54], [-2.44, 10.49, 38.88], [-8.99, -7.25, 39.07], [-8.89, 4.9, 38.81], [-0.45, 0.13, 36.57], [-9.68, 4.23, 36.5], [-6.88, -5.44, 36.47], [-10.36, 3.67, 34.23], [-7.57, -6.05, 34.17], [-7.44, 6.11, 34.12], [-8.27, -6.66, 31.92], [-8.18, 5.51, 31.66], [-2.12, 10.86, 31.85], [-9.21, 4.68, 29.16], [-6.83, 5.17, 28.94], [-0.22, 0.47, 29.57], [-2.1, 0.71, 38.88], [-1.68, 3.1, 39.07], [-8.56, -4.88, 38.81], [-2.44, 2.43, 36.57], [-9.35, -5.55, 36.5], [-8.87, -3.14, 36.47], [-0.73, 1.94, 34.23], [-9.57, -3.74, 34.17], [-7.1, -3.67, 34.12], [-1.04, 3.74, 31.69], [-7.78, -4.18, 31.74], [-1.78, 1.09, 31.8], [-8.47, -5.04, 29.65], [-6.2, -4.9, 28.98], [-2.01, 2.54, 29.19], [-7.75, -2.17, 38.88], [-7.33, 0.23, 39.07], [-4.9, 0.3, 38.81], [-8.09, -0.44, 36.57], [-5.69, -0.37, 36.5], [-5.22, 2.04, 36.47], [-6.37, -0.94, 34.23], [-5.91, 1.44, 34.17], [-3.45, 1.5, 34.12], [-6.62, 0.86, 31.85], [-4.19, 0.95, 31.72], [-7.4, -1.79, 31.68], [-5.24, 0.1, 29.45], [-2.94, -0.07, 29.04], [-8.0, 0.2, 29.44], [-4.1, 3.01, 38.88], [-3.67, 5.41, 39.07], [-1.25, 5.48, 38.81], [-4.43, 4.74, 36.57], [-2.04, 4.81, 36.5], [-1.56, 7.22, 36.47], [-2.72, 4.24, 34.23], [-2.26, 6.62, 34.17], [-9.1, -1.37, 34.12], [-2.94, 5.95, 31.81], [-9.82, -1.95, 31.57], [-3.77, 3.3, 31.67], [-10.19, -3.01, 29.05], [-7.83, -2.21, 29.04], [-3.73, 5.14, 29.26], [-6.09, 5.31, 38.88], [-5.67, 7.71, 39.07], [-3.24, 7.78, 38.81], [-6.43, 7.04, 36.57], [-4.03, 7.11, 36.5], [-3.55, 9.52, 36.47], [-4.71, 6.55, 34.23], [-4.25, 8.92, 34.17], [-1.79, 8.99, 34.12], [-4.93, 8.18, 32.05], [-2.45, 8.46, 31.87], [-5.7, 5.45, 31.85], [-3.17, 7.92, 29.7], [-10.38, -0.58, 28.78], [-5.73, 7.11, 29.66], [-5.76, -4.47, 38.88], [-5.33, -2.07, 39.07], [-2.91, -2.01, 38.81], [-6.09, -2.75, 36.57], [-3.7, -2.68, 36.5], [-3.22, -0.26, 36.47], [-4.38, -3.24, 34.23], [-3.92, -0.87, 34.17], [-1.46, -0.8, 34.12], [-4.7, -1.46, 31.93], [-2.19, -1.29, 31.86], [-5.34, -4.23, 31.81], [-3.0, -2.32, 29.9], [-3.27, 10.4, 28.98], [-5.53, -2.69, 29.49]], "largest_force_eV_per_A": 0.039}, "run_times": ["structure search with the learned potential PET-MAD and D3 (210 atoms): 453 s on 16 vCPUs (AMD EPYC).", "r²SCAN+rVV10 potentials and edges of a bulk crystal in our DFT code (5 atoms): 6 s on 16 vCPUs (Intel Xeon).", "HSE06 band edges of a bulk crystal in our DFT code (5 atoms): 7 s on 16 vCPUs (AMD EPYC).", "r²SCAN+rVV10 relaxation of a slab in our DFT code, 3 runs (105 to 210 atoms): 73 to 925 s each on 16 vCPUs (AMD EPYC).", "r²SCAN+rVV10 single point of a slab in our DFT code (210 atoms): 662 s on 60 vCPUs (Intel Xeon).", "r²SCAN+rVV10 single point of a slab in our DFT code, 2 runs (105 atoms): 221 to 224 s each on 16 vCPUs (AMD EPYC)."]}